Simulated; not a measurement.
{"reaction": "Ru(EtCp)(dmpd) + OH → Ru(cyclo[C(CHCH3)CHCHCHCH])(dmpd) + H2O", "what": "Abstraction in the gas: OH takes H from C.", "abbreviations": {"dmpd": "2,4-dimethylpentadienyl, C7H11", "EtCp": "ethylcyclopentadienyl, C7H9"}, "about": "One reaction of two uncharged molecules in the gas. The first is a precursor for atomic layer or chemical vapour deposition, a fragment of one or the product of its earlier exchanges, and the other a co-reactant, etchant, by-product or radical that it may meet. Such reactions run where doses overlap, and are only analogues of those on a surface. The reaction was listed by rule, so the same pair may react faster in another way, and its molecules may never have been made. Each is taken as a monomer, though some, such as BH3 and many of Al's, dimerise. Formulas show which atoms are joined, and no multiple bonds.", "method": {"program": "PySCF 2.15.1, in Gaussian basis sets with density fitting. Elements beyond Kr have scalar-relativistic core potentials, and lighter ones no relativity.", "search": "The learned potential OrbMol-v2 searched each molecule's shapes, conformers and spins. It sought the path from random guesses with the bonds half made, and by drawing the free molecules together, and followed each saddle down on both sides. Isomers of one complex are taken to interconvert freely.", "structures": "The lowest few forms of each molecule and the lowest path's saddles were relaxed in ωB97X-D3(BJ), in def2-TZVP with def2-SVP on C and H. So were that path's intermediates, and the reactants' complex and the deepest one where the potential binds them by over 34 kJ/mol, in one whole spin. That functional also gave the harmonic vibrations (by finite differences), the dipoles, the Mayer bond orders and the Hirshfeld charges, whose free atoms are spherical, spin-restricted Hartree–Fock ones.", "energies": "Single points on those structures in def2-TZVPD, with no counterpoise correction. ωB97M-V is the main method, and each molecule has the spin that is lowest in it. Open shells are unrestricted, and so is a singlet saddle, pair's complex or molecule with a partly filled d shell, where ωB97X-D3(BJ) finds that lower. Those states were tested for stability only in that functional, from which the others start. The d⁰ molecules of Cr, Ru and Os were tested too, unless a doubt says otherwise, but are taken as open shells only where all four functionals prefer that by 8 kJ/mol or more, since exact exchange favours it. Other singlet molecules are restricted and untested. r²SCAN has no exact exchange, and usually puts barriers too low. Spin–orbit coupling is left out, but for the levels of free O, OH and halogen atoms, which are from separate first-order PBE0 runs in our DFT code.", "thermal_terms": "Ideal gases at 1 bar, of rigid rotors with unscaled harmonic vibrations, each in one conformer. The entropy of modes under about 100 cm⁻¹ is damped by Grimme's formula. All the methods share these terms.", "rates": "Transition-state theory from the free reactants over each saddle, with Eckart's tunnelling. That is in series with their meeting, as hard spheres 5 Å across, and with the products' parting, by detailed balance with such a meeting (or for a single product, with its falling apart at kT/h). They're forward rates, in the limit of high pressure, with any complex in a steady state. An error of 10 kJ/mol changes one eightfold at 300 °C. The shared entropies' error can be tenfold too, and isn't in the spread."}, "known_errors": ["Against measurements on small molecules, ωB97M-V missed three of our five marks. Its reaction enthalpies are off by 7 kJ/mol on average (8%) in 27 cases with no transition metal, which passed, and by 20 (24%) in 14 with one, which missed. Its 16 rates of abstraction are off threefold on average, which passed. Its 12 other rates are off twentyfold, and their changes between like cases by 106%, which missed. The worst are its only two of transition metals: Ti(NMe2)4 with NH3 is ten million times too slow, for no known reason, and Fe(CO)4 with H2, which changes spin, 20,000 times too fast. Its 20 activation energies are off by 7 kJ/mol (42%), which missed. In that order CCSD(T), which lacks that Ti case, is off by 6%, 16%, elevenfold, eightfold and 21%. Four more cases have no calculated rate. Nearly all the rates are of silanes and germanes, and none is of Mo, W, Ru, Rh or Ir, nor of an exchange between centres, a silylation, an addition to an oxo or a transfer of O.", "In 47 random cases with a rate, most of them small, a separate search from other random starts gave one over ten times higher in 1 (2%), by 300,000 times, and over ten times lower in 2.", "DFT refines only the potential's lowest saddle for a stage, unless that fails. "], "molecules": {"Ru(EtCp)(dmpd)": {"spin": "singlet", "reacting_bonds": ["C–H 1.10 Å, order 0.94"], "charges_e": ["Ru +0.34", "C -0.07"], "dipole_D": 1.03, "symmetry_number": 1}, "OH": {"spin": "doublet", "dipole_D": 1.75, "symmetry_number": 1}, "Ru(cyclo[C(CHCH3)CHCHCHCH])(dmpd)": {"spin": "doublet", "charges_e": ["Ru +0.34"], "dipole_D": 1.41, "symmetry_number": 1}, "H2O": {"spin": "singlet", "reacting_bonds": ["O–H 0.96 Å, order 1.00"], "dipole_D": 2.05, "symmetry_number": 2}}, "reaction_enthalpy_at_298_K_kJ_mol": {"ωB97M-V": -110.6, "PW6B95-D3(BJ)": -118.7, "PBE0-D3(BJ)": -118.1, "r²SCAN-D4": -127.5, "range": "16.9 kJ/mol, 14% of their mean size", "signs": "agree"}, "of_which_zero_point_kJ_mol": -4.9, "reaction_entropy_at_298_K_J_mol_K": 23.2, "ωB97M-V_reaction_free_energy_at_1_bar_kJ_mol": {"100 °C": -119.1, "200 °C": -121.3, "300 °C": -123.5, "400 °C": -125.7}, "paths": [{"whole_spin": "doublet", "tries": 88, "path": "The lowest found. A lower one may exist.", "stages": [{"no_barrier": "On the potential the free reactants can fall together into the products' complex with no barrier. ωB97X-D3(BJ) single points at 18 places on that approach, from +6 to -101 kJ/mol over those molecules in their lowest spins, show none over 4 kJ/mol, though one between two of them wouldn't show, and that functional and basis tend to bind more than ωB97M-V does."}], "lowest_complexes_found": [{"what": "the reactants' complex", "enthalpy_over_the_free_reactants_at_298_K_kJ_mol": {"signs": "agree"}, "entropy_at_298_K_J_mol_K": -135.3, "parting": ["C–H 1.10 Å, order 0.92"], "forming": ["O–H 2.26 Å, order 0.00"], "other_bonds_between_the_two": ["Ru–O 2.57 Å, order 0.43"], "charge_on_the_first_reactants_atoms_e": 0.27, "spin_on_them": 0.48}]}], "rates": {"no_saddle": "The methods enter only by the reaction's free energy, so their agreement says nothing of the rate's error.", "°C": [100, 200, 300, 400], "log10_rate_constant_cm3_per_molecule_and_s": {"hard spheres": [-9.3, -9.2, -9.2, -9.1]}, "ωB97M-V_log10_chance_per_collision": [0.0, 0.0, 0.0, 0.0], "ωB97M-V_limited_at_300_°C_by": "the reactants' meeting, so this is only a ceiling, and the need to line up can make the real rate far lower"}, "run_times": ["search over shapes, conformers and spins, with the learned potential OrbMol-v2, 2 runs (34 to 35 atoms): 311 to 429 s each on 16 vCPUs (AMD EPYC).", "ωB97X-D3(BJ) relaxations and vibrations, and single points in four functionals, in PySCF, 2 runs (34 to 35 atoms): 7,988 to 9,265 s each on 16 vCPUs (AMD EPYC).", "search over shapes, conformers and spins, with the learned potential OrbMol-v2, 2 runs (2 to 3 atoms): 9 to 13 s each on 4 vCPUs (Intel Xeon).", "ωB97X-D3(BJ) relaxations and vibrations, and single points in four functionals, in PySCF, 2 runs (2 to 3 atoms): 7 to 18 s each on 4 vCPUs (AMD EPYC).", "search for a reaction's path, with the learned potential OrbMol-v2 (37 atoms): 1,469 s on 16 vCPUs (AMD EPYC).", "ωB97X-D3(BJ) single points along a path, in PySCF (37 atoms): 3,448 s on 16 vCPUs (AMD EPYC).", "ωB97X-D3(BJ) relaxation of a complex, its vibrations, and single points in four functionals, in PySCF (37 atoms): 10,825 s on 16 vCPUs (AMD EPYC)."]}